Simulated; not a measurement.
{"material": "amorphous Al₆₇Sc₂₄Si₉ oxide", "family": "silicate, aluminate and oxynitride glasses", "design": {"Al": 67, "Mg": 0, "Sr": 0, "La": 0, "Y": 0, "Sc": 24, "Ta": 0, "Ti": 0, "nitrogen": 0}, "nominal_atomic_percent": {"Al": 26.33, "Sc": 9.43, "Si": 3.54, "O": 60.71}, "method": "One small cell of this glass, which a learned potential quenched from the melt. r²SCAN in the DFT code relaxed the atoms without spin, in a cell whose volume the potential had set, and HSE06 was run on the result. A gap lies between a cell's highest filled and lowest empty levels at Γ, so tail and defect states count. The formation energy is from the elements' crystals and O₂ and N₂ molecules, with no correction. The quench is many orders of magnitude faster than any real melt's, and the glass has no hydrogen or pores, so a deposited film may be denser or lighter. This composition may crystallise or unmix when it is really melted.", "check_against_measurements": "None of these values has been checked against measurements.", "atoms_in_the_cell": {"Al": 21, "O": 48, "Sc": 7, "Si": 3}, "shows_crystalline_order": false, "formation_energy_ev_per_atom": -3.22, "r2scan_gap_ev": 3.987, "hse06_gap_ev": 5.222, "relaxation": {"converged": true, "steps": 8, "energy_change_ev": -0.077, "largest_force_left_ev_per_angstrom": 0.025}, "structure_from_the_learned_potential": {"cubic_cell_side_angstrom": 9.781, "positions_angstrom": {"Al": [[4.227, 8.457, 5.823], [7.66, 2.4, 9.018], [7.403, 6.539, 2.446], [0.045, 6.603, 4.442], [5.098, 8.357, 1.343], [9.235, 0.082, 2.723], [5.405, 1.086, 0.483], [1.095, 3.581, 5.229], [6.752, 8.523, 4.277], [7.983, 4.316, 4.409], [7.273, 1.846, 2.649], [3.559, 8.201, 8.554], [2.997, 3.022, 9.354], [1.566, 0.556, 4.975], [5.282, 4.212, 2.829], [9.382, 8.584, 6.681], [8.702, 5.092, 9.729], [3.672, 1.082, 7.514], [0.598, 1.871, 7.674], [3.318, 6.171, 0.683], [0.276, 2.669, 1.031]], "O": [[4.328, 2.467, 6.165], [4.816, 9.303, 7.467], [3.212, 4.783, 9.166], [2.023, 2.28, 0.902], [1.169, 7.119, 3.235], [4.971, 4.991, 6.858], [2.265, 2.285, 7.911], [3.343, 7.598, 1.911], [5.796, 7.321, 5.495], [4.377, 4.352, 4.322], [0.446, 7.166, 6.083], [8.264, 7.221, 3.841], [9.716, 2.808, 6.329], [9.756, 0.16, 4.382], [8.158, 6.559, 0.861], [9.741, 4.781, 4.469], [9.605, 4.286, 1.16], [4.518, 2.092, 9.08], [6.089, 7.68, 2.617], [5.306, 9.611, 4.689], [0.406, 9.167, 1.387], [9.454, 2.199, 9.15], [3.281, 7.327, 7.089], [4.341, 0.243, 1.629], [3.041, 0.23, 5.93], [3.388, 7.51, 4.593], [6.912, 1.949, 0.798], [6.528, 6.675, 7.895], [4.662, 5.055, 1.395], [7.381, 1.337, 7.638], [8.854, 8.504, 8.357], [2.408, 4.507, 6.101], [2.389, 9.591, 3.378], [2.849, 9.743, 9.003], [7.786, 9.009, 5.933], [0.044, 5.832, 8.611], [6.121, 9.273, 0.087], [1.981, 2.239, 4.499], [7.714, 2.596, 4.297], [7.295, 4.174, 9.068], [7.346, 5.124, 5.786], [2.103, 7.175, 9.43], [4.637, 7.193, 9.676], [6.975, 4.886, 3.001], [0.483, 0.361, 6.746], [9.124, 1.764, 2.181], [7.483, 0.093, 3.141], [5.496, 2.426, 2.873]], "Sc": [[8.297, 1.274, 5.719], [0.043, 7.618, 0.036], [6.823, 8.971, 7.992], [2.333, 0.223, 1.165], [5.501, 5.288, 9.045], [1.753, 6.084, 7.515], [4.21, 1.38, 4.275]], "Si": [[4.009, 4.052, 5.853], [2.554, 7.91, 3.338], [6.229, 6.066, 6.408]]}}, "structure_relaxed_by_dft": {"cubic_cell_side_angstrom": 9.781, "positions_angstrom": {"Al": [[4.215, 8.431, 5.821], [7.659, 2.402, 9.027], [7.406, 6.54, 2.445], [0.06, 6.607, 4.434], [5.088, 8.358, 1.342], [9.237, 0.105, 2.706], [5.403, 1.091, 0.494], [1.093, 3.578, 5.23], [6.757, 8.529, 4.275], [7.989, 4.322, 4.424], [7.271, 1.864, 2.656], [3.568, 8.197, 8.55], [2.997, 3.006, 9.348], [1.563, 0.565, 4.96], [5.278, 4.234, 2.857], [9.372, 8.574, 6.684], [8.714, 5.096, 9.718], [3.679, 1.086, 7.475], [0.587, 1.863, 7.679], [3.309, 6.17, 0.677], [0.286, 2.685, 1.031]], "O": [[4.321, 2.455, 6.155], [4.814, 9.293, 7.461], [3.177, 4.773, 9.159], [2.028, 2.264, 0.901], [1.192, 7.093, 3.222], [4.968, 4.98, 6.862], [2.262, 2.26, 7.913], [3.339, 7.622, 1.892], [5.809, 7.314, 5.493], [4.365, 4.384, 4.338], [0.451, 7.182, 6.065], [8.275, 7.223, 3.832], [9.707, 2.819, 6.341], [9.752, 0.185, 4.368], [8.17, 6.554, 0.863], [9.747, 4.784, 4.451], [9.673, 4.32, 1.13], [4.516, 2.084, 9.086], [6.089, 7.679, 2.611], [5.298, 9.603, 4.684], [0.411, 9.183, 1.377], [9.452, 2.221, 9.154], [3.258, 7.326, 7.093], [4.361, 0.267, 1.671], [3.027, 0.211, 5.925], [3.422, 7.484, 4.571], [6.907, 1.951, 0.808], [6.515, 6.653, 7.897], [4.634, 5.041, 1.411], [7.367, 1.318, 7.663], [8.84, 8.507, 8.361], [2.401, 4.491, 6.128], [2.392, 9.577, 3.386], [2.86, 9.726, 9.036], [7.783, 9.022, 5.936], [0.036, 5.848, 8.594], [6.104, 9.279, 0.083], [1.977, 2.247, 4.495], [7.739, 2.6, 4.305], [7.287, 4.174, 9.105], [7.358, 5.129, 5.8], [2.086, 7.158, 9.432], [4.638, 7.172, 9.672], [6.982, 4.886, 3.007], [0.452, 0.366, 6.737], [9.119, 1.795, 2.179], [7.485, 0.104, 3.135], [5.5, 2.445, 2.909]], "Sc": [[8.326, 1.266, 5.702], [0.028, 7.628, 0.038], [6.825, 9.026, 7.989], [2.341, 0.218, 1.173], [5.504, 5.277, 9.024], [1.76, 6.057, 7.551], [4.203, 1.34, 4.22]], "Si": [[3.998, 4.039, 5.855], [2.575, 7.901, 3.338], [6.226, 6.056, 6.406]]}}, "run_times": ["a learned potential's quench at 7 K/ps in LAMMPS, 4 melts to a run, 4 runs (400 to 402 atoms): 3,251 to 5,290 s each on 4 vCPUs (AMD EPYC, Intel Xeon).", "a learned potential's quench of 6 small cells in LAMMPS (79 atoms): 354 s on 4 vCPUs (AMD EPYC).", "r²SCAN relaxation, 6 runs (79 to 81 atoms): 24 to 52 s each on 16 vCPUs (AMD EPYC, Intel Xeon).", "r²SCAN single point, 6 runs (79 to 81 atoms): 5 to 12 s each on 16 vCPUs (AMD EPYC, Intel Xeon).", "HSE06 single point, 6 runs (79 to 81 atoms): 11 to 19 s each on 16 vCPUs (AMD EPYC, Intel Xeon)."]}